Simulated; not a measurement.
{"series": "Pairs of Zn on a site of Ga with a defect on a site of O in β-Ga2O3, at the charge +3", "what_changes": "the partner", "about": "These values are gathered from the members' own records, and the series may have further members that aren't given here. A pair of members is compared in the methods that have both. The methods disagree on it if two put it in opposite orders, each by more than any stated margin, and it's otherwise too close to tell if one is within that margin. Signs are counted likewise. A percentage is null where the mean size is within the margin. Agreement between methods doesn't show that they're right.", "quantities": [{"quantity": "the relaxation volume with the Fermi level tied to the conduction band's edge, in Å³", "methods_and_checks": ["Plane-wave PAW DFT, from supercells' stresses, with each method on its own lattice. Against measurements, and as a share of their mean size, HSE06 missed the volumes of 12 dopants in Si, Ge, GaAs and diamond by 20% on average, the pressure shifts of 16 levels in Si, Ge, GaAs and InP by 19%, and the traceless dipoles of 6 defects in Si and diamond by 26%, with every clear sign right. Most of those levels' shifts are largely the band's own. No other host was checked, and so no oxide or nitride."], "members": [{"member": "C on a site of O", "HSE06": 30.9, "DD-r²SCAN": 29.2, "r²SCAN": 28.9}, {"member": "S on a site of O", "HSE06": 42.3, "DD-r²SCAN": 40.4, "r²SCAN": 40.2}], "agreement": {"margin": 0.7, "all methods": {"on_each_member's_sign": {"agree": 2, "disagree": 0}, "on_each_pair's_order": {"agree": 1, "disagree": 0}}, "DD-r²SCAN against HSE06": {"on_each_member's_sign": {"agree": 2, "disagree": 0}, "on_each_pair's_order": {"agree": 1, "disagree": 0}, "mean_difference": -1.8, "mean_absolute_difference_as_percent_of_the_mean_size": 4.9, "mean_absolute_difference_in_changes_between_members_as_percent_of_their_mean_size": 1.8}, "r²SCAN against HSE06": {"on_each_member's_sign": {"agree": 2, "disagree": 0}, "on_each_pair's_order": {"agree": 1, "disagree": 0}, "mean_difference": -2.05, "mean_absolute_difference_as_percent_of_the_mean_size": 5.6, "mean_absolute_difference_in_changes_between_members_as_percent_of_their_mean_size": 0.9}}}]}